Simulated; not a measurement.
{"title": "Ordered monolayers of R–COOH (R = undec-10-enyl) on bare AlN(10-10)", "method": "Plane-wave PAW DFT in VASP 6.6.1, at 0 K with no vibrations. rev-vdW-DF2 relaxed the structures, and r²SCAN+rVV10, optB88-vdW and BEEF-vdW are single points on those. The three vdW-DFs use VASP's recommended PAW datasets at 500 eV, and r²SCAN+rVV10 harder ones at 600 eV. The single points have real-space projectors, a dipole correction and on a metal a finer mesh of k-points than the relaxations. Smearing is Gaussian, of 0.15 eV on a metal and otherwise 0.03, and energies are extrapolated to none. At each density, rigid molecules with extended chains were packed from random starts, the learned potential PET-MAD-S with D3 relaxed and varied the best of those, and DFT relaxed the lowest few. The free molecule is the lowest of up to four conformers, with its chain extended. A second search on the potential began from the lowest arrangements of the heads and their protons that it had found with ethyl tails.", "known_errors": "This kind of calculation missed our marks against measured monolayers, each of which was compared at its measured density, or else at the one with the lowest energy per molecule. For 33 layers the change of work function was off by 0.5 to 0.6 eV (69 to 87%, by the functional), mostly too negative, which is about as poor as guessing one value. Only 8 of those were measured from a clean face, and there rev-vdW-DF2 was off by 0.4 eV (56%). The tilts of 22 were off by 23° (109%), mostly too large. The thicknesses of 13 were off by 18%, and the densities of 18 by 19%, both mostly too small. The energies are unchecked. A second, harder search of 55 random layers found a packing over 0.1 eV lower for 3 of them, by up to 0.3 eV (16%). It moved their changes of work function, which depend strongly on the packing, by about 0.14 eV (12%) on average, and by up to 1.6 eV. Finer k-points moved 16 layers' energies by at most 0.02 eV (0.3% on average). The layer is a perfect crystal with at most three molecules in its cell, on a flat face. So small a cell can space the heads unevenly, which overstates a layer's crowding. A real layer has disordered chains, domains and pinholes, and may rebuild the face, as thiolates do on Cu, Ag and Au by binding adatoms. The search started from the stated form of the head, with acidic protons free to move, so another form may be lower. No barrier to forming the layer, or to its falling apart, was calculated. The energies leave out the entropy that a gas loses on binding, and any solvent, so they don't by themselves say which density forms. ", "face": {"name": "bare AlN(10-10)", "made": "The slab was cut from the bulk crystal, with 4 bilayers and a bare, relaxed back. The lowest 2 are held. It keeps the lattice constants of r²SCAN+rVV10, and was relaxed again in each layer's own cell."}, "molecule": {"formula": "C₁₂H₂₂O₂", "smiles": "OC(=O)CCCCCCCCCC=C", "R": "undec-10-enyl"}, "equation": "R–COOH → RCOO* + H*", "notation": "* marks what is on the face, and a negative energy is downhill from the clean face and the gas. The H* is on one of the face's anions. A tilt is from the face's normal, and the thickness runs from the clean face's highest atom to each molecule's highest, both other than H, and is averaged over the cell's molecules. The change of work function is that of the vacuum level over the face, against that under the slab. It leaves out band bending.", "layers": [{"molecules_per_nm²": 4.32, "area_per_molecule_Å²": 23.2, "molecules_in_the_cell": 2, "k_points": "2×3", "energy_of_the_equation_per_molecule_eV": {"rev-vdW-DF2": -4.73, "r²SCAN+rVV10": -4.97, "optB88-vdW": -5.21, "BEEF-vdW": -4.56}, "energy_per_area_in_rev-vdW-DF2_eV_per_nm²": -20.4, "change_of_work_function_eV": {"rev-vdW-DF2": -0.72, "r²SCAN+rVV10": -0.69, "optB88-vdW": -0.72, "BEEF-vdW": -0.59}, "tilt_of_each_tail_degrees": [36, 35], "thickness_Å": 13.9, "gauche_bonds_within_the_cell's_tails": 0, "each_molecule's_bonds_to_the_face_Å": ["O–Al 1.85, O–Al 1.88", "O–Al 1.80"], "packings_relaxed_with_the_potential": 480, "DFT's_other_packings_above_it_eV_per_molecule": [0.0, 0.04, 0.1]}, {"molecules_per_nm²": 3.24, "area_per_molecule_Å²": 30.9, "molecules_in_the_cell": 1, "k_points": "3×3", "energy_of_the_equation_per_molecule_eV": {"rev-vdW-DF2": -5.31, "r²SCAN+rVV10": -5.6, "optB88-vdW": -5.78, "BEEF-vdW": -5.01}, "energy_per_area_in_rev-vdW-DF2_eV_per_nm²": -17.2, "change_of_work_function_eV": {"rev-vdW-DF2": -1.27, "r²SCAN+rVV10": -1.27, "optB88-vdW": -1.27, "BEEF-vdW": -1.18}, "tilt_of_each_tail_degrees": [53], "thickness_Å": 10.8, "gauche_bonds_within_the_cell's_tails": 0, "each_molecule's_bonds_to_the_face_Å": ["O–Al 1.85, O–Al 1.92"], "packings_relaxed_with_the_potential": 232, "DFT's_other_packings_above_it_eV_per_molecule": [0.03, 0.04]}, {"molecules_per_nm²": 2.59, "area_per_molecule_Å²": 38.6, "molecules_in_the_cell": 2, "k_points": "2×3", "energy_of_the_equation_per_molecule_eV": {"rev-vdW-DF2": -5.26, "r²SCAN+rVV10": -5.58, "optB88-vdW": -5.74, "BEEF-vdW": -4.84}, "energy_per_area_in_rev-vdW-DF2_eV_per_nm²": -13.6, "change_of_work_function_eV": {"rev-vdW-DF2": -1.19, "r²SCAN+rVV10": -1.19, "optB88-vdW": -1.19, "BEEF-vdW": -1.11}, "tilt_of_each_tail_degrees": [65, 64], "thickness_Å": 8.1, "gauche_bonds_within_the_cell's_tails": 2, "each_molecule's_bonds_to_the_face_Å": ["O–Al 1.86, O–Al 1.91", "O–Al 1.84, O–Al 1.92"], "packings_relaxed_with_the_potential": 480, "DFT's_other_packings_above_it_eV_per_molecule": [0.04, 0.09]}], "between_the_densities": {"molecules_per_nm²_with_the_lowest_energy_per_molecule": {"rev-vdW-DF2": 3.24, "r²SCAN+rVV10": 3.24, "optB88-vdW": 3.24, "BEEF-vdW": 3.24}, "one_density_is_within_0.05_eV_of_the_lowest_in_every_method": true, "energy_of_each_added_molecule_eV": {"from 2.59 to 3.24 per nm²": {"rev-vdW-DF2": -5.5, "r²SCAN+rVV10": -5.7, "optB88-vdW": -5.9, "BEEF-vdW": -5.7}, "from 3.24 to 4.32 per nm²": {"rev-vdW-DF2": -3.0, "r²SCAN+rVV10": -3.1, "optB88-vdW": -3.5, "BEEF-vdW": -3.2}}, "note": "An added molecule's energy is a small difference between two layers, which magnifies their errors several times."}, "structure_of_one_layer": {"molecules_per_nm²": 4.32, "cell_Å": [[-7.818, 1.462, 0.0], [-0.395, -5.849, 0.0], [0.0, 0.0, 42.0]], "atoms_Å": ["Al -1.43 -0.61 1.20 held", "N -2.65 -4.92 1.00 held", "Al -1.56 -3.67 1.76 held", "N -2.45 -2.00 1.84 held", "Al -0.40 -5.83 3.68 held", "N -1.29 -4.17 3.64 held", "Al -0.20 -2.92 4.51 held", "N -1.09 -1.24 4.53 held", "Al -6.85 -3.64 6.34", "N -7.74 -1.96 6.33", "Al -1.57 -3.64 7.21", "N -2.48 -1.97 7.23", "Al -7.86 1.45 9.05", "N -1.28 -4.16 8.99", "Al -0.28 -2.84 9.90", "N -3.82 -2.74 9.90", "Al -6.91 -3.54 1.20 held", "N -7.73 -1.99 1.00 held", "Al -6.64 -0.75 1.76 held", "N -7.53 0.93 1.84 held", "Al -5.49 -2.90 3.68 held", "N -6.37 -1.24 3.64 held", "Al -5.28 0.00 4.51 held", "N -6.57 -4.17 4.53 held", "Al -4.12 -2.18 6.34", "N -5.01 -0.51 6.34", "Al -6.66 -0.72 7.25", "N -7.53 0.96 7.23", "Al -5.49 -2.90 9.04", "N -6.38 -1.25 9.08", "Al -5.28 0.01 9.92", "N -1.09 -1.23 9.89", "Al -4.17 -2.07 1.20 held", "N -4.99 -0.53 1.00 held", "Al -3.90 0.72 1.76 held", "N -5.19 -3.46 1.84 held", "Al -2.75 -1.44 3.68 held", "N -3.64 0.22 3.64 held", "Al -2.94 -4.38 4.51 held", "N -3.83 -2.71 4.53 held", "Al -1.37 -0.72 6.35", "N -2.67 -4.90 6.33", "Al -4.30 -5.12 7.24", "N -5.20 -3.44 7.26", "Al -2.69 -1.44 9.06", "N -3.63 0.22 9.07", "Al -2.88 -4.40 9.91", "N -6.57 -4.18 9.89", "O -2.37 -4.51 11.68", "C -1.28 -4.15 12.25", "O -0.32 -3.55 11.65", "C -1.17 -4.37 13.73", "C -2.01 -3.28 14.45", "C -1.91 -3.35 15.97", "C -2.67 -2.20 16.63", "C -2.48 -2.10 18.15", "C -3.22 -0.90 18.75", "C -3.00 -0.72 20.25", "C -3.77 0.47 20.82", "C -3.50 0.69 22.32", "C -4.38 1.72 22.95", "C -3.94 2.82 23.58", "H -0.12 -4.32 14.03", "H -1.57 -5.37 13.97", "H -3.06 -3.38 14.13", "H -1.66 -2.29 14.10", "H -2.30 -4.32 16.33", "H -0.84 -3.31 16.27", "H -2.33 -1.24 16.18", "H -3.75 -2.29 16.40", "H -1.40 -2.02 18.38", "H -2.83 -3.03 18.63", "H -4.30 -1.00 18.54", "H -2.89 0.02 18.22", "H -1.92 -0.60 20.45", "H -3.31 -1.64 20.79", "H -4.85 0.33 20.66", "H -3.49 1.39 20.27", "H -2.44 0.97 22.47", "H -3.65 -0.28 22.84", "H -5.46 1.53 22.90", "H -2.87 3.04 23.66", "H -4.63 3.53 24.05", "O -5.00 -0.50 11.63", "C -5.50 -0.00 12.75", "O -6.08 1.09 12.82", "C -5.29 -0.91 13.95", "C -6.13 -0.54 15.16", "C -5.65 0.69 15.94", "C -6.56 0.98 17.14", "C -6.11 2.15 18.01", "C -7.01 2.39 19.22", "C -6.54 3.55 20.09", "C -7.38 3.75 21.35", "C -6.86 4.91 22.22", "C -7.51 5.00 23.56", "C -8.11 6.09 24.06", "H -4.20 -0.89 14.19", "H -5.50 -1.94 13.61", "H -6.15 -1.40 15.85", "H -7.17 -0.37 14.83", "H -4.62 0.52 16.31", "H -5.61 1.56 15.27", "H -7.59 1.18 16.77", "H -6.64 0.07 17.77", "H -6.06 3.07 17.39", "H -5.07 1.97 18.35", "H -7.05 1.47 19.83", "H -8.05 2.57 18.88", "H -6.55 4.49 19.49", "H -5.49 3.39 20.39", "H -7.36 2.82 21.95", "H -8.44 3.93 21.09", "H -6.99 5.87 21.67", "H -5.77 4.77 22.35", "H -7.48 4.08 24.17", "H -8.17 7.01 23.49", "H -8.56 6.09 25.06", "H -6.71 -3.97 10.90", "H -3.96 -2.41 10.87"]}, "run_times": ["rev-vdW-DF2 relaxation of a molecule in VASP, with the learned potential PET-MAD-S choosing the steps, 4 runs (36 atoms): 355 to 685 s each on 32 vCPUs (AMD EPYC, Intel Xeon).", "single points of a molecule in VASP, in rev-vdW-DF2, optB88-vdW, BEEF-vdW (36 atoms): 365 s on 32 vCPUs (AMD EPYC).", "single points of a molecule in VASP, in r²SCAN+rVV10 (36 atoms): 386 s on 32 vCPUs (AMD EPYC).", "search over packings with the learned potential PET-MAD-S and D3, 12 runs (70 to 152 atoms): 606 to 2,378 s each on 32 vCPUs (AMD EPYC, Intel Xeon).", "rev-vdW-DF2 relaxation in VASP, with the learned potential PET-MAD-S choosing the steps, 13 runs (68 to 152 atoms): 207 to 2,228 s each on 32 vCPUs (AMD EPYC, Intel Xeon).", "rev-vdW-DF2 relaxation in VASP, with the learned potential PET-MAD-S choosing the steps, 6 runs (32 to 48 atoms): 236 to 612 s each on 16 vCPUs (AMD EPYC).", "single points in VASP, in rev-vdW-DF2, optB88-vdW, BEEF-vdW, 4 runs (68 to 152 atoms): 316 to 1,187 s each on 32 vCPUs (AMD EPYC, Intel Xeon).", "single points in VASP, in r²SCAN+rVV10, 6 runs (32 to 152 atoms): 361 to 1,608 s each on 32 vCPUs (AMD EPYC, Intel Xeon).", "single points in VASP, in rev-vdW-DF2, with spin, 3 runs (68 to 152 atoms): 185 to 903 s each on 32 vCPUs (AMD EPYC, Intel Xeon).", "single points in VASP, in rev-vdW-DF2, optB88-vdW, BEEF-vdW, 2 runs (32 to 48 atoms): 265 to 610 s each on 16 vCPUs (AMD EPYC).", "search over packings with the learned potential PET-MAD-S and D3, 6 runs (43 to 68 atoms): 218 to 457 s each on 16 vCPUs (AMD EPYC, Intel Xeon)."]}